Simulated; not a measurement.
{"material": "F-43m SiGe(110) on F-43m CdTe(110)", "family": "junctions of semiconductors and insulators", "design": {"substrate": "CdTe", "film": "SiGe", "fit": 1}, "method": "One abrupt interface between two stoichiometric slabs in vacuum, at 0 K, with the film strained to the substrate. Indices are on the axes of each space group's standard setting. Each crystal was relaxed beforehand in r²SCAN+rVV10 in VASP. The learned potential PET-MAD ranked its faces and endings, and with D3 chose the arrangement, and but for magnetic metals and some other magnets set the film's thinning and inner displacements and each slab's far face, which DFT holds as they are. r²SCAN+rVV10 in our DFT code (PAW, 480 eV, dipole correction) relaxed up to 6 Å on each side of the interface, and the same atoms of each slab alone, for up to three pairs of endings. The values are those of the pair with the highest work of separation less the cost of its two cuts, which is the potential's less what the bare slabs gain in DFT. Band edges are those of the unstrained bulk crystals in HSE06, plus any spin–orbit shift from r²SCAN in VASP, lined up by the atoms' potentials in each slab's middle, and followed to the interface along any field there.", "check_against_measurements": {"summary": "The valence offsets were compared with published measurements on 103 pairs, whatever face was measured, and the conduction offsets on 40, many of them derived from measured gaps. They were 0.91 and 0.93 eV off (root mean square). Half of the valence offsets were within 0.38 eV, but 19 missed by over 1 eV, and the worst by 3.9 eV. Sorted afterwards, those with a face that is said to be made neutral by a partly filled plane, or with a warning of a field, did no better than predicting no change, and those with a gap of over 6 eV were about 1.2 eV off. The work and the dipole are unchecked. About a fifth of the library was added after this comparison: most of its magnets, ordered alloys and semimetals, every crystal of over 24 atoms, and those with Pr, Nd or a noble gas.", "properties": {"valence offset": {"bar": "missed, with a mean error in a change of 0.92 eV, against a bar of 0.35 and 1.76 for predicting no change", "least_change_taken_as_resolved": "0.95 eV"}, "conduction offset": {"bar": "missed, with a mean error in a change of 0.70 eV, against a bar of 0.35 and 1.42 for predicting no change", "least_change_taken_as_resolved": "0.95 eV"}}}, "known_limit": "Our DFT code often warns that a k-mesh, which is shifted off Γ, lacks the crystal's symmetry. For 107 bulk crystals with that warning, the HSE06 gaps were within 0.1 eV of VASP's. Its effect on the slabs is untested.", "warnings": ["Nothing tests how far the two crystals would react in time, or whether this interface could be grown. Other faces, endings or oxygen contents can give very different values."], "caution": "Some of these results are doubtful; see the notes after them.", "substrate": {"formula": "CdTe", "space_group": "F-43m", "lattice_lengths_A": [6.527, 6.527, 6.527], "face": "(110)", "cells_in_the_ending": 1, "outer_planes_before_relaxing": "CdTe, CdTe at 2.3 Å", "on_the_relaxed_bare_face": "each element's outermost atom lies at a depth of 0.0 Å for Te and 0.8 Å for Cd", "hse06_gap_eV": 1.29, "r2scan_rvv10_gap_without_spin_orbit_coupling_eV": 1.17, "spin_orbit_coupling_included": true, "bare_ionisation_energy_eV": 5.46, "bare_electron_affinity_eV": 4.17}, "film": {"formula": "SiGe", "space_group": "F-43m", "lattice_lengths_A": [5.53, 5.53, 5.53], "face": "(110)", "cells_in_the_ending": 1, "outer_planes_before_relaxing": "SiGe, SiGe at 2.0 Å", "on_the_relaxed_bare_face": "each element's outermost atom lies at a depth of 0.0 Å for Ge and 0.9 Å for Si", "note": "The lattice lengths are the unstrained crystal's, and the bare levels the strained film's.", "hse06_gap_eV": 1.01, "r2scan_rvv10_gap_without_spin_orbit_coupling_eV": 0.72, "spin_orbit_coupling_included": true, "bare_ionisation_energy_eV": 5.01, "bare_electron_affinity_eV": 4.01}, "fit": "3 cells of SiGe(110) on 2 of CdTe(110), with [1-1-2] along [001], in 60.2 Å² and 118 atoms; the film is strained by −3.6% and −3.6% in the plane and +2.6% along its normal", "values": {"valence_offset_eV": 1.25, "conduction_offset_eV": 0.97, "work_of_separation_J_per_m2": 1.11, "shortest_distance_across_A": 2.52, "interface_dipole_eV": 0.81, "alignment": "staggered (type II), with the lower conduction edge in CdTe and the higher valence edge in SiGe"}, "standard_errors": {"valence_offset_eV": 0.2, "conduction_offset_eV": 0.2, "interface_dipole_eV": 0.2}, "definitions": {"valence_offset_eV": "The film's valence edge less the substrate's.", "conduction_offset_eV": "The film's conduction edge less the substrate's.", "work_of_separation_J_per_m2": "The energy to part the interface into two relaxed slabs, with the film still strained.", "shortest_distance_across_A": "The shortest distance between an atom of the substrate and one of the film.", "interface_dipole_eV": "How far joining raises the film's levels against the substrate's, from where a common vacuum level puts them.", "standard_errors": "Rough allowances for tied endings, a field in a slab, charge in r²SCAN's bands or a semimetal's gap on the k-mesh. They aren't statistical, and leave out the method's own error."}, "search": ["the learned potential PET-MAD, with D3's dispersion, relaxed 32 placings, and has a work of separation of 1.08 J/m² for this one", "CdTe ends, before relaxing and in one cell of its face, in CdTe, CdTe at 2.3 Å", "SiGe ends, before relaxing and in one cell of its face, in SiGe, SiGe at 2.0 Å", "the far face of SiGe, away from the interface, is capped with hydrogen, which the count of atoms includes"], "other_endings": [], "bonding": "shortest distance across 2.52 Å (Ge–Cd, the film's atom first); contacts within 1.17 times their covalent radii and 0.7 Å of both atoms' shortest: Ge–Cd 3.3 per nm² at 2.52–2.67 Å, Si–Cd 1.7 per nm² at 2.55 Å, Si–Te 3.3 per nm² at 2.57–2.69 Å, Ge–Te 1.7 per nm² at 2.80 Å", "structure": {"cell_A": [[0.0, 6.527, 0.0], [-9.23, 0.0, 0.0], [0.0, 0.0, 60.48]], "symbols": "Cd Te Cd Te Cd Te Cd Te Cd Te Cd Te Cd Te Cd Te Cd Te Cd Te Cd Te Cd Te Cd Te Cd Te Cd Te Cd Te Cd Te Cd Te Cd Te Cd Te Ge Si Ge Si Ge Si Ge Si Ge Si Ge Si Ge Si Ge Si Ge Si Ge Si Ge Si Ge Si H H Ge Si Ge Si Ge Si Ge Si Ge Si Ge Si Ge Si Ge Si Ge Si Ge Si Ge Si Ge Si H H Ge Si Ge Si Ge Si Ge Si Ge Si Ge Si Ge Si Ge Si Ge Si Ge Si Ge Si Ge Si H H", "substrate_atoms": 40, "positions_from_the_learned_potential_A": [[-2.31, 3.73, 7.88], [-4.62, 5.04, 7.07], [-4.62, 6.46, 9.49], [-2.31, 1.58, 9.62], [-2.31, 3.26, 11.88], [-4.62, 4.9, 11.88], [-4.62, 6.53, 14.19], [-2.31, 1.63, 14.19], [-2.31, 3.26, 16.5], [-4.62, 4.9, 16.5], [-4.62, 0.0, 18.8], [-2.31, 1.63, 18.8], [-2.31, 3.26, 21.11], [-4.62, 4.9, 21.11], [-4.62, 0.0, 23.42], [-2.31, 1.63, 23.42], [-2.19, 3.44, 25.54], [-4.57, 4.84, 25.7], [-5.13, 5.35, 28.4], [-1.93, 2.82, 28.5], [-6.93, 3.73, 7.88], [-0.0, 5.04, 7.07], [-0.0, 6.46, 9.49], [-6.93, 1.58, 9.62], [-6.92, 3.26, 11.88], [0.0, 4.9, 11.88], [-9.23, 6.53, 14.19], [-6.92, 1.63, 14.19], [-6.92, 3.26, 16.5], [-9.23, 4.9, 16.5], [0.0, 0.0, 18.8], [-6.92, 1.63, 18.8], [-6.92, 3.26, 21.11], [0.0, 4.9, 21.11], [0.0, 0.0, 23.42], [-6.92, 1.63, 23.42], [-6.9, 3.31, 25.66], [-9.15, 5.03, 25.82], [-0.08, 0.44, 27.99], [-6.64, 1.25, 27.7], [-0.87, 2.9, 52.21], [-3.21, 2.86, 52.22], [-0.86, 6.17, 50.21], [-0.13, 3.95, 50.21], [-0.87, 2.91, 48.21], [-0.13, 0.69, 48.21], [-0.87, 6.17, 46.21], [-0.13, 3.95, 46.21], [-0.87, 2.91, 44.2], [-0.13, 0.69, 44.2], [-7.02, 4.0, 42.19], [-0.13, 3.95, 42.19], [-0.87, 2.91, 40.19], [-0.13, 0.69, 40.19], [-0.87, 6.17, 38.18], [-0.13, 3.95, 38.18], [-0.87, 2.91, 36.17], [-0.13, 0.69, 36.17], [-0.86, 6.16, 34.17], [-0.11, 3.95, 34.19], [-0.83, 2.85, 32.22], [-0.12, 0.63, 32.13], [-0.96, 6.08, 30.18], [-0.17, 3.9, 30.19], [-0.32, 3.68, 53.41], [-3.75, 2.1, 53.37], [-3.95, 5.08, 52.21], [-6.28, 5.04, 52.22], [-3.94, 1.82, 50.21], [-3.21, 6.12, 50.21], [-3.94, 5.08, 48.21], [-3.2, 2.87, 48.21], [-3.95, 1.82, 46.21], [-3.2, 6.13, 46.21], [-3.95, 5.08, 44.2], [-3.2, 2.86, 44.2], [-0.87, 6.17, 42.19], [-3.2, 6.13, 42.19], [-3.95, 5.08, 40.19], [-3.2, 2.86, 40.19], [-3.95, 1.82, 38.18], [-3.2, 6.13, 38.18], [-3.95, 5.08, 36.17], [-3.2, 2.86, 36.17], [-3.96, 1.81, 34.19], [-3.21, 6.13, 34.17], [-4.0, 5.1, 32.18], [-3.16, 2.92, 32.25], [-3.77, 1.78, 30.28], [-3.31, 6.01, 30.11], [-3.4, 5.86, 53.41], [-6.83, 4.27, 53.37], [-7.03, 0.73, 52.21], [-0.13, 0.69, 52.22], [-7.02, 4.0, 50.21], [-6.28, 1.77, 50.21], [-7.02, 0.73, 48.21], [-6.28, 5.04, 48.21], [-7.02, 4.0, 46.21], [-6.28, 1.78, 46.21], [-7.02, 0.73, 44.2], [-6.28, 5.04, 44.2], [-3.95, 1.82, 42.19], [-6.28, 1.78, 42.19], [-7.02, 0.73, 40.19], [-6.28, 5.04, 40.19], [-7.02, 4.0, 38.18], [-6.28, 1.78, 38.18], [-7.02, 0.73, 36.17], [-6.28, 5.04, 36.17], [-7.02, 4.01, 34.16], [-6.31, 1.77, 34.12], [-6.99, 0.77, 32.04], [-6.36, 5.03, 32.11], [-7.02, 4.19, 29.95], [-6.15, 2.03, 30.08], [-6.48, 1.51, 53.41], [-0.68, 6.45, 53.37]], "relaxed_positions_A": [[-2.31, 3.73, 7.88], [-4.62, 5.04, 7.07], [-4.62, 6.46, 9.49], [-2.31, 1.58, 9.62], [-2.31, 3.26, 11.88], [-4.62, 4.9, 11.88], [-4.62, 6.53, 14.19], [-2.31, 1.63, 14.19], [-2.31, 3.26, 16.5], [-4.62, 4.9, 16.5], [-4.62, 0.0, 18.8], [-2.31, 1.63, 18.8], [-2.31, 3.26, 21.11], [-4.62, 4.9, 21.11], [-4.62, 0.0, 23.42], [-2.31, 1.63, 23.42], [-2.18, 3.44, 25.56], [-4.57, 4.85, 25.67], [-5.11, 5.29, 28.43], [-1.95, 2.82, 28.47], [-6.93, 3.73, 7.88], [-0.0, 5.04, 7.07], [-0.0, 6.46, 9.49], [-6.93, 1.58, 9.62], [-6.92, 3.26, 11.88], [0.0, 4.9, 11.88], [-9.23, 6.53, 14.19], [-6.92, 1.63, 14.19], [-6.92, 3.26, 16.5], [-9.23, 4.9, 16.5], [0.0, 0.0, 18.8], [-6.92, 1.63, 18.8], [-6.92, 3.26, 21.11], [0.0, 4.9, 21.11], [0.0, 0.0, 23.42], [-6.92, 1.63, 23.42], [-6.9, 3.31, 25.72], [-9.15, 5.05, 25.8], [-0.12, 0.49, 27.98], [-6.66, 1.21, 27.68], [-0.87, 2.89, 52.17], [-3.21, 2.86, 52.18], [-0.86, 6.17, 50.18], [-0.13, 3.94, 50.18], [-0.87, 2.9, 48.17], [-0.13, 0.68, 48.17], [-0.87, 6.16, 46.17], [-0.13, 3.94, 46.17], [-0.87, 2.9, 44.17], [-0.13, 0.68, 44.16], [-7.02, 3.99, 42.16], [-0.13, 3.94, 42.16], [-0.87, 2.9, 40.15], [-0.13, 0.68, 40.15], [-0.87, 6.16, 38.14], [-0.13, 3.94, 38.14], [-0.87, 2.9, 36.14], [-0.13, 0.68, 36.14], [-0.86, 6.15, 34.13], [-0.11, 3.94, 34.16], [-0.83, 2.84, 32.2], [-0.12, 0.62, 32.1], [-0.96, 6.06, 30.16], [-0.17, 3.89, 30.19], [-0.32, 3.67, 53.37], [-3.75, 2.09, 53.33], [-3.95, 5.07, 52.17], [-6.28, 5.03, 52.18], [-3.94, 1.81, 50.18], [-3.21, 6.12, 50.18], [-3.94, 5.08, 48.17], [-3.21, 2.86, 48.17], [-3.95, 1.81, 46.17], [-3.21, 6.12, 46.17], [-3.95, 5.08, 44.17], [-3.21, 2.86, 44.16], [-0.87, 6.16, 42.16], [-3.21, 6.12, 42.16], [-3.95, 5.08, 40.15], [-3.21, 2.86, 40.15], [-3.95, 1.81, 38.14], [-3.21, 6.12, 38.14], [-3.95, 5.08, 36.14], [-3.21, 2.86, 36.14], [-3.97, 1.8, 34.17], [-3.21, 6.12, 34.14], [-4.01, 5.09, 32.16], [-3.16, 2.91, 32.24], [-3.79, 1.75, 30.29], [-3.3, 5.99, 30.09], [-3.4, 5.85, 53.37], [-6.83, 4.26, 53.33], [-7.03, 0.72, 52.17], [-0.13, 0.68, 52.18], [-7.02, 3.99, 50.18], [-6.28, 1.76, 50.18], [-7.02, 0.72, 48.17], [-6.28, 5.03, 48.17], [-7.02, 3.99, 46.17], [-6.28, 1.77, 46.17], [-7.02, 0.72, 44.17], [-6.28, 5.03, 44.16], [-3.95, 1.81, 42.16], [-6.28, 1.77, 42.16], [-7.02, 0.72, 40.15], [-6.28, 5.03, 40.15], [-7.02, 3.99, 38.14], [-6.28, 1.77, 38.14], [-7.02, 0.72, 36.14], [-6.28, 5.03, 36.14], [-7.02, 4.0, 34.13], [-6.3, 1.77, 34.1], [-6.99, 0.75, 32.02], [-6.36, 5.02, 32.08], [-7.03, 4.16, 29.91], [-6.15, 2.01, 30.06], [-6.48, 1.5, 53.37], [-0.68, 6.44, 53.33]], "largest_force_eV_per_A": 0.012}, "notes_on_the_results": {"warnings": ["Alone, the slab of SiGe has states deep in its gap, as a face that isn't fully reconstructed does. Its bare levels, the dipole and the work may therefore be far from a real surface's, and so may the line-up where the crystals hardly bond.", "In r²SCAN's narrower gaps the two crystals' bands overlap, so charge that passes between them may make the offsets too small.", "The joined cell has rearranged, moving an atom of Cd in CdTe by 1.4 Å, and another search could end elsewhere."]}, "run_times": ["structure search with the learned potential PET-MAD and D3 (118 atoms): 163 s on 16 vCPUs (AMD EPYC).", "r²SCAN+rVV10 potentials and edges of a bulk crystal in our DFT code, 2 runs (2 atoms): 3 to 4 s each on 16 vCPUs (AMD EPYC).", "HSE06 band edges of a bulk crystal in our DFT code, 2 runs (2 atoms): 4 to 9 s each on 16 vCPUs (AMD EPYC).", "r²SCAN+rVV10 relaxation of a slab in our DFT code, 3 runs (40 to 118 atoms): 30 to 276 s each on 16 vCPUs (AMD EPYC, Intel Xeon).", "r²SCAN+rVV10 single point of a slab in our DFT code, 3 runs (40 to 118 atoms): 30 to 128 s each on 16 vCPUs (AMD EPYC)."]}